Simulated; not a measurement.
{"material": "P4₂/mnm PbO₂(100) on Ia-3d Y₃Al₅O₁₂(110)", "family": "junctions of semiconductors and insulators", "design": {"substrate": "Y3Al5O12", "film": "PbO2", "fit": 1}, "method": "Our DFT code. r²SCAN+rVV10 with PAW at 480 eV and a dipole correction, on two stoichiometric slabs that meet at one interface, in vacuum. A metal's slab is about 12 Å thick, and another's about 18 to 22 Å, or less in the densest crystals. The learned potential PET-MAD, with D3, thins the strained film, relaxes each slab's far face, and searches the placings of a few stored endings. It moves a magnetic metal, and some other magnets, only as a whole, and those thin as a usual metal does. For up to three pairs of endings, DFT then relaxes up to 6 Å on each side of the interface, with the rest of the film rigid, and the same atoms of each slab alone. The values are those of the pair with the highest work of separation less the cost of its two cuts, which is the potential's less what the bare slabs gain in DFT. Band edges are the unstrained bulk crystals' in HSE06, plus spin–orbit shifts from r²SCAN in VASP where an element is as heavy as Cu (in a magnet, only with Se, Br, Te or I). They are lined up by the atoms' potentials in each slab's middle, and followed to the interface along any field there. Where a metal's carriers enter r²SCAN's own bands, they are read just behind the relaxed atoms. The crystals were relaxed once beforehand in VASP's r²SCAN+rVV10, and PET-MAD ranked their faces.", "check_against_measurements": {"summary": "The valence offsets were compared with published measurements on 103 pairs, whatever face was measured, and the conduction offsets on 40, many of them derived from measured gaps. They were 0.91 and 0.93 eV off (root mean square). Half of the valence offsets were within 0.38 eV, but 19 missed by over 1 eV, and the worst by 3.9 eV. Sorted afterwards, those with a face that is said to be made neutral by a partly filled plane, or with a warning of a field, did no better than predicting no change, and those with a gap of over 6 eV were about 1.2 eV off. The work and the dipole are unchecked. About a fifth of the library was added after this comparison: most of its magnets, ordered alloys and semimetals, every crystal of over 24 atoms, and those with Pr, Nd or a noble gas.", "properties": {"valence offset": {"bar": "missed, with a mean error in a change of 0.92 eV, against a bar of 0.35 and 1.76 for predicting no change", "least_change_taken_as_resolved": "0.95 eV"}, "conduction offset": {"bar": "missed, with a mean error in a change of 0.70 eV, against a bar of 0.35 and 1.42 for predicting no change", "least_change_taken_as_resolved": "0.95 eV"}}}, "no_result": "PbO₂ has no gap in HSE06 with spin–orbit coupling.", "run_times": ["r²SCAN+rVV10 potentials and edges of a bulk crystal in our DFT code, 2 runs (6 to 80 atoms): 13 to 19 s each on 16 vCPUs (AMD EPYC, Intel Xeon).", "HSE06 band edges of a bulk crystal in our DFT code (80 atoms): 28 s on 60 vCPUs (AMD EPYC).", "HSE06 band edges of a bulk crystal in our DFT code (6 atoms): 9 s on 16 vCPUs (AMD EPYC).", "structure search with the learned potential PET-MAD and D3 (362 atoms): 1,496 s on 16 vCPUs (AMD EPYC)."]}